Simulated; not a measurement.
{"material": "P4/mmm FePd(100) on P-3m1 SbTe(0001)", "family": "metals on semiconductors and insulators", "design": {"substrate": "SbTe", "film": "FePd", "fit": 1}, "method": "Our DFT code. r²SCAN+rVV10 with PAW at 480 eV and a dipole correction, on two stoichiometric slabs that meet at one interface, in vacuum. A metal's slab is about 12 Å thick, and another's about 18 to 22 Å, or less in the densest crystals. The learned potential PET-MAD, with D3, thins the strained film, relaxes each slab's far face, and searches the placings of a few stored endings. It moves a magnetic metal, and some other magnets, only as a whole, and those thin as a usual metal does. For up to three pairs of endings, DFT then relaxes up to 6 Å on each side of the interface, with the rest of the film rigid, and the same atoms of each slab alone. The values are those of the pair with the highest work of separation less the cost of its two cuts, which is the potential's less what the bare slabs gain in DFT. Band edges are the unstrained bulk crystals' in HSE06, plus spin–orbit shifts from r²SCAN in VASP where an element is as heavy as Cu (in a magnet, only with Se, Br, Te or I). They are lined up by the atoms' potentials in each slab's middle, and followed to the interface along any field there. Where a metal's carriers enter r²SCAN's own bands, they are read just behind the relaxed atoms. The crystals were relaxed once beforehand in VASP's r²SCAN+rVV10, and PET-MAD ranked their faces.", "check_against_measurements": {"summary": "The barriers were compared with published measurements on 249 pairs, whatever face was measured and with a pair's two barriers related by its measured gap, and were 0.45 eV off for electrons and 0.53 for holes (root mean square), with the largest misses on wide gaps. Their differences between two substrates under one metal beat predicting none, though for electrons only narrowly without the gaps of over 5 eV, but those between two metals on one substrate didn't: they were 0.44 eV off against 0.38, though 70% of those measured at 0.2 eV or more had the right sign. The works were compared with those of 62 pairs, mostly from liquid drops on ceramics or glass and then raised by 28% (the median by which the solid metals' calculated surface energies exceed their liquids' measured surface tensions), and were 0.76 J/m² too high on average, most of all on nitrides, SiC and diamond, and their differences were worse than predicting none (1.04 against 0.54 J/m²). The dipole is unchecked. Where two metals' barriers were calculated to differ by 0.65 eV or more, the measured difference was typically a third of that, so a ranking of metals is the calculation's, and may not hold in real contacts. The 25 electron barriers that were calculated at 0.6 eV or less, with 1.5 eV or more for holes, were 0.5 eV too low on average. About a fifth of the library was added after this comparison: most of its magnets, ordered alloys and semimetals, every crystal of over 24 atoms, and those with Pr, Nd or a noble gas. Eleven electron barriers with those metals, seven of them Cr's, were then 0.77 eV off, or 0.43 without Cr on BN, which was 2.2 eV too low. Three more were stopped unfinished.", "properties": {"electron barrier": {"bar": "missed, with an error in a change of substrate of 0.63 eV, against a bar of 0.40 and 1.31 for predicting no change", "least_change_taken_as_resolved": "0.65 eV"}, "hole barrier": {"bar": "missed, with an error in a change of substrate of 0.80 eV, against a bar of 0.40 and 1.71 for predicting no change", "least_change_taken_as_resolved": "0.8 eV"}}, "failed": {"a barrier's change between two metals on one substrate": "an error of 0.44 eV, against a bar of 0.40 and 0.38 for predicting no change", "work of separation": "an error in a change of 1.04 J/m², against a bar of 0.45 and 0.54 for predicting no change"}}, "known_limit": "Against measurements of liquid metals on crystals with a gap, this method's works of separation did worse than predicting no change. They are those of ideal, clean faces, and can be many times the measured ones, above all on diamond, SiC and nitrides.", "no_result": "The band edges of bulk SbTe couldn't be calculated, so no DFT was run on the interface. The electrons did not reach self-consistency.", "run_times": ["r²SCAN+rVV10 potentials and edges of a bulk crystal in our DFT code (12 atoms): 6 s on 16 vCPUs (AMD EPYC).", "HSE06 band edges of a bulk crystal in our DFT code (12 atoms): 38 s on 16 vCPUs (AMD EPYC).", "a step, with no result: 763 s on 16 vCPUs (AMD EPYC).", "structure search with the learned potential PET-MAD and D3 (140 atoms): 272 s on 16 vCPUs (AMD EPYC)."]}